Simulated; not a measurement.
{"material": "Fm-3m TiC(100) on P6₃/m Ba₄Ta₂O₉(0001)", "family": "metals on semiconductors and insulators", "design": {"substrate": "Ba4Ta2O9", "film": "TiC", "fit": 1}, "method": "One abrupt interface between two stoichiometric slabs in vacuum, at 0 K, with the film strained to the substrate. Indices are on the axes of each space group's standard setting. Each crystal was relaxed beforehand in r²SCAN+rVV10 in VASP. The learned potential PET-MAD ranked its faces and endings, and with D3 chose the arrangement, and but for magnetic metals and some other magnets set the film's thinning and inner displacements and each slab's far face, which DFT holds as they are. r²SCAN+rVV10 in our DFT code (PAW, 480 eV, dipole correction) relaxed up to 6 Å on each side of the interface, and the same atoms of each slab alone, for up to three pairs of endings. The values are those of the pair with the highest work of separation less the cost of its two cuts, which is the potential's less what the bare slabs gain in DFT. Band edges are those of the unstrained bulk crystals in HSE06, plus any spin–orbit shift from r²SCAN in VASP, lined up by the atoms' potentials in each slab's middle, and followed to the interface along any field there.", "check_against_measurements": {"summary": "The barriers were compared with published measurements on 249 pairs, whatever face was measured and with a pair's two barriers related by its measured gap, and were 0.45 eV off for electrons and 0.53 for holes (root mean square), with the largest misses on wide gaps. Their differences between two substrates under one metal beat predicting none, though for electrons only narrowly without the gaps of over 5 eV, but those between two metals on one substrate didn't: they were 0.44 eV off against 0.38, though 70% of those measured at 0.2 eV or more had the right sign. The works were compared with those of 62 pairs, mostly from liquid drops on ceramics or glass and then raised by 28% (the median by which the solid metals' calculated surface energies exceed their liquids' measured surface tensions), and were 0.76 J/m² too high on average, most of all on nitrides, SiC and diamond, and their differences were worse than predicting none (1.04 against 0.54 J/m²). The dipole is unchecked. Where two metals' barriers were calculated to differ by 0.65 eV or more, the measured difference was typically a third of that, so a ranking of metals is the calculation's, and may not hold in real contacts. The 25 electron barriers that were calculated at 0.6 eV or less, with 1.5 eV or more for holes, were 0.5 eV too low on average. About a fifth of the library was added after this comparison: most of its magnets, ordered alloys and semimetals, every crystal of over 24 atoms, and those with Pr, Nd or a noble gas. Eleven electron barriers with those metals, seven of them Cr's, were then 0.77 eV off, or 0.43 without Cr on BN, which was 2.2 eV too low. Three more were stopped unfinished.", "properties": {"electron barrier": {"bar": "missed, with an error in a change of substrate of 0.63 eV, against a bar of 0.40 and 1.31 for predicting no change", "least_change_taken_as_resolved": "0.65 eV"}, "hole barrier": {"bar": "missed, with an error in a change of substrate of 0.80 eV, against a bar of 0.40 and 1.71 for predicting no change", "least_change_taken_as_resolved": "0.8 eV"}}, "failed": {"a barrier's change between two metals on one substrate": "an error of 0.44 eV, against a bar of 0.40 and 0.38 for predicting no change", "work of separation": "an error in a change of 1.04 J/m², against a bar of 0.45 and 0.54 for predicting no change"}}, "warnings": ["Only those faces of Ba₄Ta₂O₉ that have small cells were tried, so it may have one of lower energy.", "Nothing tests how far the two crystals would react in time, or whether this interface could be grown. Other faces, endings or oxygen contents can give very different values."], "caution": "Some of these results are doubtful; see the notes after them.", "substrate": {"formula": "Ba4Ta2O9", "space_group": "P6_3/m", "lattice_lengths_A": [6.069, 6.069, 16.417], "face": "(0001)", "cells_in_the_ending": 2, "outer_planes_before_relaxing": "Ba, O₆ at 1.8 Å, Ba₂ at 2.2 Å, Ta₂ at 2.6 Å", "on_the_relaxed_bare_face": "each element's outermost atom lies at a depth of 0.0 Å for Ba, 1.3 Å for O and 2.3 Å for Ta", "hse06_gap_eV": 5.6, "r2scan_rvv10_gap_without_spin_orbit_coupling_eV": 4.56, "spin_orbit_coupling_included": true, "bare_ionisation_energy_eV": 4.29, "bare_electron_affinity_eV": -1.31}, "film": {"formula": "TiC", "space_group": "Fm-3m", "lattice_lengths_A": [4.326, 4.326, 4.326], "face": "(100)", "cells_in_the_ending": 1, "outer_planes_before_relaxing": "TiC, TiC at 2.2 Å", "on_the_relaxed_bare_face": "each element's outermost atom lies at a depth of 0.0 Å for C and 0.1 Å for Ti", "note": "The lattice lengths are the unstrained crystal's, and the bare levels the strained film's.", "bare_work_function_eV": 4.58}, "fit": "14 cells of TiC(100) on 4 of Ba₄Ta₂O₉(0001), with [011] along [11-20], in 127.6 Å² and 348 atoms; the film is strained by −0.8% and −1.8% in the plane and +0.8% along its normal", "values": {"electron_barrier_eV": 4.76, "hole_barrier_eV": 0.84, "work_of_separation_J_per_m2": 0.26, "shortest_distance_across_A": 3.15, "interface_dipole_eV": 1.12}, "standard_errors": {}, "definitions": {"electron_barrier_eV": "The substrate's conduction edge less the Fermi level.", "hole_barrier_eV": "The Fermi level less the substrate's valence edge.", "work_of_separation_J_per_m2": "The energy to part the interface into two relaxed slabs, with the film still strained.", "shortest_distance_across_A": "The shortest distance between an atom of the substrate and one of the film.", "interface_dipole_eV": "How far joining raises the film's levels against the substrate's, from where a common vacuum level puts them."}, "search": ["the learned potential PET-MAD, with D3's dispersion, relaxed 32 placings, and has a work of separation of 0.41 J/m² for this one", "Ba₄Ta₂O₉(0001) is made neutral by a partly filled outer plane, and ends, before relaxing and in 2 cells of its face, in Ba, O₆ at 1.8 Å, Ba₂ at 2.2 Å, Ta₂ at 2.6 Å", "TiC ends, before relaxing and in one cell of its face, in TiC, TiC at 2.2 Å"], "other_endings": [], "bonding": "shortest distance across 3.15 Å (C–Ba, the film's atom first); contacts within 1.17 times their covalent radii and 0.7 Å of both atoms' shortest: C–Ba 0.8 per nm² at 3.15 Å, Ti–Ba 3.1 per nm² at 3.43–3.79 Å", "structure": {"cell_A": [[6.069, 0.0, 0.0], [0.0, 21.025, 0.0], [0.0, 0.0, 51.2]], "symbols": "Ba O O O O O O Ba Ba Ta Ta Ba O O O Ba O O O Ta Ta Ba Ba O O O O O O Ba Ba O O O O O O Ba Ba Ta Ta Ba O O O Ba O O O Ta Ta Ba Ba O O O O O O Ba Ba O O O O O O Ba Ba Ta Ta Ba O O O Ba O O O Ta Ta Ba Ba O O O O O O Ba Ba O O O O O O Ba Ba Ta Ta Ba O O O Ba O O O Ta Ta Ba Ba O O O O O O Ba Ba O O O O O O Ba Ba Ta Ta Ba O O O Ba O O O Ta Ta Ba Ba O O O O O O Ba Ba O O O O O O Ba Ba Ta Ta Ba O O O Ba O O O Ta Ta Ba Ba O O O O O O Ba Ti C Ti C Ti C Ti C Ti C Ti C Ti C Ti C Ti C Ti C Ti C Ti C Ti C Ti C Ti C Ti C Ti C Ti C Ti C Ti C Ti C Ti C Ti C Ti C Ti C Ti C Ti C Ti C Ti C Ti C Ti C Ti C Ti C Ti C Ti C Ti C Ti C Ti C Ti C Ti C Ti C Ti C Ti C Ti C Ti C Ti C Ti C Ti C Ti C Ti C Ti C Ti C Ti C Ti C Ti C Ti C Ti C Ti C Ti C Ti C Ti C Ti C Ti C Ti C Ti C Ti C Ti C Ti C Ti C Ti C Ti C Ti C Ti C Ti C Ti C Ti C Ti C Ti C Ti C Ti C Ti C Ti C Ti C Ti C", "substrate_atoms": 180, "positions_from_the_learned_potential_A": [[0.04, 20.98, 6.55], [4.8, 9.13, 8.02], [2.01, 10.03, 7.86], [2.61, 7.18, 8.06], [1.55, 4.03, 8.08], [4.76, 4.54, 8.11], [5.71, 1.76, 8.03], [3.03, 1.91, 8.5], [0.04, 6.81, 8.38], [3.09, 8.76, 8.86], [6.05, 3.47, 8.89], [6.07, 0.0, 10.46], [1.6, 8.31, 10.33], [3.35, 10.29, 10.36], [4.21, 7.77, 10.36], [3.04, 5.26, 10.2], [4.61, 2.93, 10.41], [0.26, 5.0, 10.37], [1.18, 2.47, 10.39], [3.03, 8.76, 11.86], [-0.0, 3.5, 11.86], [3.03, 1.75, 12.3], [-0.0, 7.01, 12.3], [2.62, 7.12, 12.7], [4.66, 9.22, 12.7], [1.82, 9.94, 12.7], [5.65, 1.86, 12.7], [1.63, 3.97, 12.7], [4.85, 4.69, 12.7], [0.0, 0.0, 14.47], [3.03, 5.26, 14.47], [3.45, 3.39, 16.25], [1.4, 1.29, 16.25], [4.25, 0.57, 16.25], [0.42, 8.65, 16.25], [4.44, 6.55, 16.25], [1.21, 5.83, 16.25], [3.03, 8.76, 16.65], [-0.0, 3.5, 16.65], [3.03, 1.75, 17.09], [-0.0, 7.01, 17.09], [0.0, 0.0, 18.58], [4.49, 2.26, 18.58], [2.74, 0.23, 18.58], [1.87, 2.76, 18.58], [3.03, 5.26, 18.58], [1.46, 7.52, 18.58], [5.78, 5.49, 18.58], [4.9, 8.02, 18.58], [3.03, 1.75, 20.07], [-0.0, 7.01, 20.07], [3.03, 8.76, 20.51], [-0.0, 3.5, 20.51], [1.4, 1.29, 20.91], [4.25, 0.57, 20.91], [3.45, 3.39, 20.91], [4.44, 6.55, 20.91], [1.21, 5.83, 20.91], [0.42, 8.65, 20.91], [0.0, 0.0, 22.68], [3.03, 5.26, 22.68], [4.66, 9.22, 24.46], [1.82, 9.94, 24.46], [2.62, 7.12, 24.46], [1.63, 3.97, 24.46], [4.85, 4.69, 24.46], [5.65, 1.86, 24.46], [3.03, 1.75, 24.85], [-0.0, 7.01, 24.85], [3.04, 8.76, 25.32], [6.07, 3.5, 25.33], [0.0, 0.01, 26.98], [1.57, 8.2, 26.76], [3.3, 10.26, 26.78], [4.2, 7.73, 26.77], [3.03, 5.24, 26.75], [4.62, 3.05, 26.79], [0.32, 5.04, 26.79], [1.18, 2.52, 26.79], [3.01, 8.73, 28.3], [0.04, 3.51, 28.31], [3.05, 1.56, 28.82], [6.06, 7.16, 28.7], [2.65, 7.04, 29.14], [4.59, 9.27, 29.09], [1.74, 9.84, 29.05], [5.6, 1.9, 29.04], [1.71, 3.86, 29.16], [4.98, 4.77, 29.21], [3.08, 5.2, 30.69], [0.04, 10.47, 6.55], [4.8, 19.64, 8.02], [2.01, 20.55, 7.86], [2.61, 17.69, 8.06], [1.55, 14.54, 8.08], [4.76, 15.05, 8.11], [5.71, 12.27, 8.03], [3.03, 12.43, 8.5], [0.04, 17.32, 8.38], [3.09, 19.27, 8.86], [6.05, 13.98, 8.89], [6.07, 10.51, 10.46], [1.6, 18.82, 10.33], [3.35, 20.8, 10.36], [4.21, 18.28, 10.36], [3.04, 15.78, 10.2], [4.61, 13.44, 10.41], [0.26, 15.51, 10.37], [1.18, 12.98, 10.39], [3.03, 19.27, 11.86], [-0.0, 14.02, 11.86], [3.03, 12.26, 12.3], [-0.0, 17.52, 12.3], [2.62, 17.63, 12.7], [4.66, 19.73, 12.7], [1.82, 20.45, 12.7], [5.65, 12.37, 12.7], [1.63, 14.48, 12.7], [4.85, 15.2, 12.7], [-0.0, 10.51, 14.47], [3.03, 15.77, 14.47], [3.45, 13.91, 16.25], [1.4, 11.8, 16.25], [4.25, 11.08, 16.25], [0.42, 19.16, 16.25], [4.44, 17.06, 16.25], [1.21, 16.34, 16.25], [3.03, 19.27, 16.65], [-0.0, 14.02, 16.65], [3.03, 12.26, 17.09], [-0.0, 17.52, 17.09], [-0.0, 10.51, 18.58], [4.49, 12.77, 18.58], [2.74, 10.75, 18.58], [1.87, 13.27, 18.58], [3.03, 15.77, 18.58], [1.46, 18.03, 18.58], [5.78, 16.0, 18.58], [4.9, 18.53, 18.58], [3.03, 12.26, 20.07], [-0.0, 17.52, 20.07], [3.03, 19.27, 20.51], [-0.0, 14.02, 20.51], [1.4, 11.8, 20.91], [4.25, 11.08, 20.91], [3.45, 13.91, 20.91], [4.44, 17.06, 20.91], [1.21, 16.34, 20.91], [0.42, 19.16, 20.91], [-0.0, 10.51, 22.68], [3.03, 15.77, 22.68], [4.66, 19.73, 24.46], [1.82, 20.45, 24.46], [2.62, 17.63, 24.46], [1.63, 14.48, 24.46], [4.85, 15.2, 24.46], [5.65, 12.37, 24.46], [3.03, 12.26, 24.85], [-0.0, 17.52, 24.85], [3.04, 19.28, 25.31], [6.07, 14.01, 25.33], [0.01, 10.53, 27.0], [1.58, 18.7, 26.75], [3.3, 20.77, 26.77], [4.21, 18.23, 26.75], [3.04, 15.77, 26.76], [4.63, 13.56, 26.81], [0.31, 15.55, 26.78], [1.18, 13.02, 26.8], [3.03, 19.23, 28.28], [0.05, 14.03, 28.31], [3.06, 12.09, 28.82], [0.01, 17.68, 28.7], [2.67, 17.54, 29.13], [4.62, 19.78, 29.04], [1.75, 20.35, 29.01], [5.62, 12.45, 29.1], [1.74, 14.41, 29.13], [4.99, 15.3, 29.22], [3.1, 15.71, 30.71], [0.51, 17.28, 44.55], [5.06, 18.79, 44.65], [5.06, 18.79, 42.44], [0.51, 17.28, 42.46], [0.51, 17.29, 40.29], [5.06, 18.78, 40.3], [5.06, 18.79, 38.12], [0.51, 17.28, 38.12], [0.51, 17.29, 35.98], [5.06, 18.78, 35.95], [5.06, 18.79, 33.86], [0.51, 17.29, 33.76], [0.51, 14.28, 44.55], [5.06, 15.78, 44.65], [5.06, 15.78, 42.44], [0.51, 14.28, 42.46], [0.51, 14.28, 40.29], [5.06, 15.78, 40.3], [5.06, 15.78, 38.13], [0.51, 14.28, 38.11], [0.51, 14.27, 35.97], [5.06, 15.78, 35.95], [5.07, 15.79, 33.9], [0.51, 14.28, 33.76], [0.51, 11.28, 44.55], [5.06, 12.78, 44.65], [5.06, 12.78, 42.44], [0.51, 11.28, 42.46], [0.51, 11.28, 40.29], [5.06, 12.78, 40.3], [5.06, 12.78, 38.12], [0.51, 11.28, 38.11], [0.51, 11.28, 35.96], [5.06, 12.78, 35.94], [5.06, 12.78, 33.85], [0.51, 11.28, 33.74], [0.51, 8.27, 44.55], [5.06, 9.77, 44.65], [5.06, 9.78, 42.44], [0.51, 8.27, 42.46], [0.51, 8.27, 40.29], [5.06, 9.77, 40.3], [5.06, 9.78, 38.12], [0.51, 8.27, 38.11], [0.51, 8.28, 35.97], [5.06, 9.78, 35.93], [5.06, 9.78, 33.84], [0.51, 8.28, 33.75], [0.51, 5.27, 44.55], [5.06, 6.77, 44.65], [5.06, 6.77, 42.44], [0.51, 5.27, 42.46], [0.51, 5.27, 40.29], [5.06, 6.77, 40.3], [5.06, 6.78, 38.12], [0.51, 5.27, 38.11], [0.51, 5.27, 35.98], [5.06, 6.77, 35.94], [5.07, 6.78, 33.87], [0.52, 5.27, 33.73], [0.51, 2.27, 44.55], [5.06, 3.77, 44.65], [5.06, 3.77, 42.44], [0.51, 2.26, 42.46], [0.51, 2.27, 40.29], [5.06, 3.77, 40.3], [5.06, 3.77, 38.12], [0.51, 2.27, 38.12], [0.51, 2.26, 35.98], [5.06, 3.77, 35.95], [5.07, 3.76, 33.88], [0.51, 2.26, 33.78], [0.51, 20.29, 44.55], [5.06, 0.76, 44.65], [5.06, 0.77, 42.44], [0.51, 20.29, 42.46], [0.51, 20.29, 40.29], [5.06, 0.76, 40.3], [5.06, 0.77, 38.12], [0.51, 20.29, 38.11], [0.51, 20.29, 35.97], [5.06, 0.76, 35.95], [5.06, 0.76, 33.86], [0.51, 20.29, 33.75], [3.55, 17.28, 44.55], [2.03, 18.79, 44.65], [2.03, 18.79, 42.44], [3.55, 17.28, 42.46], [3.55, 17.29, 40.29], [2.03, 18.78, 40.3], [2.03, 18.79, 38.12], [3.55, 17.28, 38.11], [3.55, 17.29, 35.98], [2.03, 18.78, 35.95], [2.03, 18.79, 33.86], [3.54, 17.28, 33.72], [3.55, 14.28, 44.55], [2.03, 15.78, 44.65], [2.03, 15.78, 42.44], [3.55, 14.28, 42.46], [3.55, 14.28, 40.29], [2.03, 15.78, 40.3], [2.03, 15.78, 38.13], [3.55, 14.28, 38.11], [3.55, 14.28, 35.98], [2.03, 15.78, 35.96], [2.01, 15.79, 33.92], [3.54, 14.29, 33.71], [3.55, 11.28, 44.55], [2.03, 12.78, 44.65], [2.03, 12.78, 42.44], [3.55, 11.28, 42.46], [3.55, 11.28, 40.29], [2.03, 12.78, 40.3], [2.03, 12.78, 38.12], [3.55, 11.28, 38.11], [3.55, 11.28, 35.95], [2.03, 12.78, 35.94], [2.02, 12.78, 33.86], [3.54, 11.28, 33.74], [3.55, 8.27, 44.55], [2.03, 9.77, 44.65], [2.03, 9.78, 42.44], [3.55, 8.27, 42.46], [3.55, 8.27, 40.29], [2.03, 9.77, 40.3], [2.03, 9.78, 38.12], [3.55, 8.27, 38.11], [3.55, 8.28, 35.96], [2.03, 9.78, 35.94], [2.03, 9.78, 33.84], [3.54, 8.27, 33.75], [3.55, 5.27, 44.55], [2.03, 6.77, 44.65], [2.03, 6.77, 42.44], [3.55, 5.27, 42.46], [3.55, 5.27, 40.29], [2.03, 6.77, 40.3], [2.03, 6.78, 38.12], [3.55, 5.27, 38.11], [3.55, 5.27, 35.98], [2.03, 6.77, 35.95], [2.02, 6.78, 33.89], [3.55, 5.27, 33.72], [3.55, 2.27, 44.55], [2.03, 3.77, 44.65], [2.03, 3.77, 42.44], [3.55, 2.26, 42.46], [3.55, 2.27, 40.29], [2.03, 3.77, 40.3], [2.03, 3.77, 38.13], [3.55, 2.27, 38.11], [3.55, 2.26, 35.97], [2.03, 3.77, 35.95], [2.02, 3.76, 33.9], [3.55, 2.27, 33.74], [3.55, 20.29, 44.55], [2.03, 0.76, 44.65], [2.03, 0.77, 42.44], [3.55, 20.29, 42.46], [3.55, 20.29, 40.29], [2.03, 0.76, 40.3], [2.03, 0.77, 38.12], [3.55, 20.29, 38.11], [3.54, 20.29, 35.97], [2.03, 0.76, 35.95], [2.03, 0.76, 33.87], [3.54, 20.29, 33.77]], "relaxed_positions_A": [[0.04, 20.98, 6.55], [4.8, 9.13, 8.02], [2.01, 10.03, 7.86], [2.61, 7.18, 8.06], [1.55, 4.03, 8.08], [4.76, 4.54, 8.11], [5.71, 1.76, 8.03], [3.03, 1.91, 8.5], [0.04, 6.81, 8.38], [3.09, 8.76, 8.86], [6.05, 3.47, 8.89], [6.07, 0.0, 10.46], [1.6, 8.31, 10.33], [3.35, 10.29, 10.36], [4.21, 7.77, 10.36], [3.04, 5.26, 10.2], [4.61, 2.93, 10.41], [0.26, 5.0, 10.37], [1.18, 2.47, 10.39], [3.03, 8.76, 11.86], [0.0, 3.5, 11.86], [3.03, 1.75, 12.3], [0.0, 7.01, 12.3], [2.62, 7.12, 12.7], [4.66, 9.22, 12.7], [1.82, 9.94, 12.7], [5.65, 1.86, 12.7], [1.63, 3.97, 12.7], [4.85, 4.69, 12.7], [0.0, 0.0, 14.47], [3.03, 5.26, 14.47], [3.45, 3.39, 16.25], [1.4, 1.29, 16.25], [4.25, 0.57, 16.25], [0.42, 8.65, 16.25], [4.44, 6.55, 16.25], [1.21, 5.83, 16.25], [3.03, 8.76, 16.65], [0.0, 3.5, 16.65], [3.03, 1.75, 17.09], [0.0, 7.01, 17.09], [0.0, 0.0, 18.58], [4.49, 2.26, 18.58], [2.74, 0.23, 18.58], [1.87, 2.76, 18.58], [3.03, 5.26, 18.58], [1.46, 7.52, 18.58], [5.78, 5.49, 18.58], [4.9, 8.02, 18.58], [3.03, 1.75, 20.07], [0.0, 7.01, 20.07], [3.03, 8.76, 20.51], [0.0, 3.5, 20.51], [1.4, 1.29, 20.91], [4.25, 0.57, 20.91], [3.45, 3.39, 20.91], [4.44, 6.55, 20.91], [1.21, 5.83, 20.91], [0.42, 8.65, 20.91], [0.0, 0.0, 22.68], [3.03, 5.26, 22.68], [4.66, 9.22, 24.46], [1.82, 9.94, 24.46], [2.62, 7.12, 24.46], [1.63, 3.97, 24.46], [4.85, 4.69, 24.46], [5.65, 1.86, 24.46], [3.03, 1.75, 24.85], [0.0, 7.01, 24.85], [3.04, 8.76, 25.29], [6.07, 3.5, 25.31], [0.0, 0.01, 26.94], [1.57, 8.21, 26.75], [3.3, 10.26, 26.78], [4.2, 7.74, 26.77], [3.03, 5.25, 26.7], [4.63, 3.05, 26.82], [0.32, 5.03, 26.79], [1.17, 2.5, 26.8], [3.02, 8.74, 28.27], [0.04, 3.49, 28.3], [3.06, 1.55, 28.8], [6.07, 7.18, 28.67], [2.65, 7.04, 29.1], [4.59, 9.29, 29.09], [1.72, 9.82, 29.04], [5.62, 1.91, 29.11], [1.74, 3.86, 29.12], [5.02, 4.78, 29.23], [3.08, 5.21, 30.6], [0.04, 10.47, 6.55], [4.8, 19.64, 8.02], [2.01, 20.55, 7.86], [2.61, 17.69, 8.06], [1.55, 14.54, 8.08], [4.76, 15.05, 8.11], [5.71, 12.27, 8.03], [3.03, 12.43, 8.5], [0.04, 17.32, 8.38], [3.09, 19.27, 8.86], [6.05, 13.98, 8.89], [6.07, 10.51, 10.46], [1.6, 18.82, 10.33], [3.35, 20.8, 10.36], [4.21, 18.28, 10.36], [3.04, 15.78, 10.2], [4.61, 13.44, 10.41], [0.26, 15.51, 10.37], [1.18, 12.98, 10.39], [3.03, 19.27, 11.86], [0.0, 14.02, 11.86], [3.03, 12.26, 12.3], [0.0, 17.52, 12.3], [2.62, 17.63, 12.7], [4.66, 19.73, 12.7], [1.82, 20.45, 12.7], [5.65, 12.37, 12.7], [1.63, 14.48, 12.7], [4.85, 15.2, 12.7], [0.0, 10.51, 14.47], [3.03, 15.77, 14.47], [3.45, 13.91, 16.25], [1.4, 11.8, 16.25], [4.25, 11.08, 16.25], [0.42, 19.16, 16.25], [4.44, 17.06, 16.25], [1.21, 16.34, 16.25], [3.03, 19.27, 16.65], [0.0, 14.02, 16.65], [3.03, 12.26, 17.09], [0.0, 17.52, 17.09], [0.0, 10.51, 18.58], [4.49, 12.77, 18.58], [2.74, 10.75, 18.58], [1.87, 13.27, 18.58], [3.03, 15.77, 18.58], [1.46, 18.03, 18.58], [5.78, 16.0, 18.58], [4.9, 18.53, 18.58], [3.03, 12.26, 20.07], [0.0, 17.52, 20.07], [3.03, 19.27, 20.51], [0.0, 14.02, 20.51], [1.4, 11.8, 20.91], [4.25, 11.08, 20.91], [3.45, 13.91, 20.91], [4.44, 17.06, 20.91], [1.21, 16.34, 20.91], [0.42, 19.16, 20.91], [0.0, 10.51, 22.68], [3.03, 15.77, 22.68], [4.66, 19.73, 24.46], [1.82, 20.45, 24.46], [2.62, 17.63, 24.46], [1.63, 14.48, 24.46], [4.85, 15.2, 24.46], [5.65, 12.37, 24.46], [3.03, 12.26, 24.85], [0.0, 17.52, 24.85], [3.03, 19.28, 25.29], [6.07, 14.02, 25.31], [0.0, 10.53, 26.94], [1.57, 18.71, 26.75], [3.3, 20.77, 26.78], [4.21, 18.25, 26.78], [3.03, 15.77, 26.71], [4.63, 13.56, 26.82], [0.31, 15.54, 26.79], [1.17, 13.01, 26.8], [3.02, 19.24, 28.28], [0.05, 14.01, 28.3], [3.06, 12.08, 28.8], [0.0, 17.69, 28.68], [2.66, 17.54, 29.11], [4.58, 19.8, 29.1], [1.71, 20.33, 29.03], [5.63, 12.43, 29.12], [1.75, 14.39, 29.12], [5.02, 15.3, 29.24], [3.1, 15.71, 30.63], [0.51, 17.29, 44.54], [5.06, 18.79, 44.65], [5.06, 18.79, 42.44], [0.51, 17.28, 42.45], [0.51, 17.29, 40.28], [5.06, 18.79, 40.29], [5.06, 18.79, 38.12], [0.51, 17.29, 38.1], [0.51, 17.29, 35.97], [5.06, 18.79, 35.92], [5.06, 18.79, 33.82], [0.51, 17.28, 33.72], [0.51, 14.28, 44.54], [5.06, 15.78, 44.65], [5.06, 15.78, 42.44], [0.51, 14.28, 42.45], [0.51, 14.28, 40.28], [5.06, 15.78, 40.29], [5.06, 15.78, 38.12], [0.51, 14.28, 38.1], [0.51, 14.28, 35.97], [5.06, 15.78, 35.93], [5.07, 15.78, 33.86], [0.51, 14.28, 33.73], [0.51, 11.28, 44.54], [5.06, 12.78, 44.65], [5.06, 12.78, 42.44], [0.51, 11.28, 42.45], [0.51, 11.28, 40.28], [5.06, 12.78, 40.29], [5.06, 12.78, 38.12], [0.51, 11.28, 38.1], [0.51, 11.28, 35.95], [5.06, 12.78, 35.92], [5.07, 12.78, 33.82], [0.51, 11.28, 33.73], [0.51, 8.27, 44.54], [5.06, 9.78, 44.65], [5.06, 9.78, 42.44], [0.51, 8.27, 42.45], [0.51, 8.28, 40.28], [5.06, 9.77, 40.29], [5.06, 9.78, 38.11], [0.51, 8.28, 38.1], [0.51, 8.28, 35.96], [5.06, 9.78, 35.92], [5.06, 9.78, 33.81], [0.51, 8.27, 33.73], [0.51, 5.27, 44.54], [5.06, 6.77, 44.65], [5.06, 6.77, 42.44], [0.51, 5.27, 42.45], [0.51, 5.27, 40.28], [5.06, 6.77, 40.29], [5.06, 6.77, 38.12], [0.51, 5.27, 38.1], [0.51, 5.27, 35.97], [5.06, 6.77, 35.93], [5.07, 6.78, 33.85], [0.52, 5.27, 33.72], [0.51, 2.27, 44.54], [5.06, 3.77, 44.65], [5.06, 3.77, 42.44], [0.51, 2.27, 42.45], [0.51, 2.27, 40.28], [5.06, 3.77, 40.29], [5.06, 3.77, 38.12], [0.51, 2.27, 38.1], [0.51, 2.26, 35.96], [5.06, 3.77, 35.93], [5.07, 3.77, 33.84], [0.51, 2.27, 33.74], [0.51, 20.29, 44.54], [5.06, 0.77, 44.65], [5.06, 0.77, 42.44], [0.51, 20.29, 42.45], [0.51, 20.29, 40.28], [5.06, 0.76, 40.29], [5.06, 0.76, 38.11], [0.51, 20.29, 38.1], [0.51, 20.29, 35.95], [5.06, 0.77, 35.92], [5.07, 0.76, 33.82], [0.51, 20.29, 33.73], [3.55, 17.29, 44.54], [2.03, 18.79, 44.65], [2.03, 18.79, 42.44], [3.55, 17.28, 42.45], [3.55, 17.29, 40.28], [2.03, 18.79, 40.29], [2.03, 18.79, 38.12], [3.55, 17.29, 38.1], [3.55, 17.29, 35.97], [2.03, 18.79, 35.92], [2.03, 18.79, 33.82], [3.55, 17.28, 33.71], [3.55, 14.28, 44.54], [2.03, 15.78, 44.65], [2.03, 15.78, 42.44], [3.55, 14.28, 42.45], [3.55, 14.28, 40.28], [2.03, 15.78, 40.29], [2.03, 15.78, 38.12], [3.55, 14.28, 38.1], [3.55, 14.28, 35.97], [2.03, 15.78, 35.94], [2.02, 15.78, 33.89], [3.55, 14.29, 33.71], [3.55, 11.28, 44.54], [2.03, 12.78, 44.65], [2.03, 12.78, 42.44], [3.55, 11.28, 42.45], [3.55, 11.28, 40.28], [2.03, 12.78, 40.29], [2.03, 12.78, 38.12], [3.55, 11.28, 38.1], [3.55, 11.28, 35.95], [2.03, 12.78, 35.92], [2.03, 12.78, 33.83], [3.55, 11.28, 33.72], [3.55, 8.27, 44.54], [2.03, 9.78, 44.65], [2.03, 9.78, 42.44], [3.55, 8.27, 42.45], [3.55, 8.28, 40.28], [2.03, 9.77, 40.29], [2.03, 9.78, 38.11], [3.55, 8.28, 38.1], [3.55, 8.28, 35.96], [2.03, 9.78, 35.92], [2.03, 9.78, 33.81], [3.55, 8.27, 33.72], [3.55, 5.27, 44.54], [2.03, 6.77, 44.65], [2.03, 6.77, 42.44], [3.55, 5.27, 42.45], [3.55, 5.27, 40.28], [2.03, 6.77, 40.29], [2.03, 6.77, 38.12], [3.55, 5.27, 38.1], [3.55, 5.27, 35.97], [2.03, 6.77, 35.93], [2.03, 6.78, 33.87], [3.55, 5.27, 33.72], [3.55, 2.27, 44.54], [2.03, 3.77, 44.65], [2.03, 3.77, 42.44], [3.55, 2.27, 42.45], [3.55, 2.27, 40.28], [2.03, 3.77, 40.29], [2.03, 3.77, 38.12], [3.55, 2.27, 38.1], [3.55, 2.26, 35.96], [2.03, 3.77, 35.93], [2.03, 3.76, 33.87], [3.55, 2.27, 33.71], [3.55, 20.29, 44.54], [2.03, 0.77, 44.65], [2.03, 0.77, 42.44], [3.55, 20.29, 42.45], [3.55, 20.29, 40.28], [2.03, 0.76, 40.29], [2.03, 0.76, 38.11], [3.55, 20.29, 38.1], [3.55, 20.29, 35.95], [2.03, 0.76, 35.92], [2.03, 0.76, 33.83], [3.55, 20.29, 33.73]], "largest_force_eV_per_A": 0.041}, "notes_on_the_results": {"known_limit": "Against measurements of liquid metals on crystals with a gap, this method's works of separation did worse than predicting no change. They are those of ideal, clean faces, and can be many times the measured ones, above all on diamond, SiC and nitrides. ", "warnings": ["Ba₄Ta₂O₉'s bare levels, and so the dipole, are those of its partly filled plane, and may be far from a real surface's. So may the line-up, where the crystals hardly bond."]}, "run_times": ["structure search with the learned potential PET-MAD and D3 (348 atoms): 458 s on 16 vCPUs (AMD EPYC).", "r²SCAN+rVV10 potentials and edges of a bulk crystal in our DFT code (30 atoms): 9 s on 16 vCPUs (AMD EPYC).", "HSE06 band edges of a bulk crystal in our DFT code (30 atoms): 21 s on 60 vCPUs (AMD EPYC).", "r²SCAN+rVV10 relaxation of a slab in our DFT code (348 atoms): 4,482 s on 60 vCPUs (Intel Xeon).", "r²SCAN+rVV10 single point of a slab in our DFT code (348 atoms): 693 s on 60 vCPUs (AMD EPYC).", "r²SCAN+rVV10 relaxation of a slab in our DFT code, 2 runs (168 to 180 atoms): 270 to 884 s each on 16 vCPUs (AMD EPYC, Intel Xeon).", "r²SCAN+rVV10 single point of a slab in our DFT code, 2 runs (168 to 180 atoms): 273 to 379 s each on 16 vCPUs (AMD EPYC, Intel Xeon)."]}